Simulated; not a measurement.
{"material": "R-3m Bi₂Te₂Se(0001) on Cmc2₁ Ag₅SbS₄(110)", "family": "junctions of semiconductors and insulators", "design": {"substrate": "Ag5SbS4", "film": "Bi2Te2Se", "fit": 1}, "method": "One abrupt interface between two stoichiometric slabs in vacuum, at 0 K, with the film strained to the substrate. Indices are on the axes of each space group's standard setting. Each crystal was relaxed beforehand in r²SCAN+rVV10 in VASP. The learned potential PET-MAD ranked its faces and endings, and with D3 chose the arrangement, and but for magnetic metals and some other magnets set the film's thinning and inner displacements and each slab's far face, which DFT holds as they are. r²SCAN+rVV10 in our DFT code (PAW, 480 eV, dipole correction) relaxed up to 6 Å on each side of the interface, and the same atoms of each slab alone, for up to three pairs of endings. The values are those of the pair with the highest work of separation less the cost of its two cuts, which is the potential's less what the bare slabs gain in DFT. Band edges are those of the unstrained bulk crystals in HSE06, plus any spin–orbit shift, lined up by the atoms' potentials in each slab's middle, and followed to the interface along any field there. The spin–orbit shifts of Bi₂Te₂Se are HSE06's own, on that build. They're how far the whole zone's edges move, against the mean potential, when the coupling is turned on. The spin–orbit shifts of Ag₅SbS₄ are from r²SCAN in VASP.", "check_against_measurements": {"summary": "The valence offsets were compared with published measurements on 103 pairs, whatever face was measured, and the conduction offsets on 40, many of them derived from measured gaps. They were 0.91 and 0.93 eV off (root mean square). Half of the valence offsets were within 0.38 eV, but 19 missed by over 1 eV, and the worst by 3.9 eV. Sorted afterwards, those with a face that is said to be made neutral by a partly filled plane, or with a warning of a field, did no better than predicting no change, and those with a gap of over 6 eV were about 1.2 eV off. The work and the dipole are unchecked. About a fifth of the library was added after this comparison: most of its magnets, ordered alloys and semimetals, every crystal of over 24 atoms, and those with Pr, Nd or a noble gas.", "properties": {"valence offset": {"bar": "missed, with a mean error in a change of 0.92 eV, against a bar of 0.35 and 1.76 for predicting no change", "least_change_taken_as_resolved": "0.95 eV"}, "conduction offset": {"bar": "missed, with a mean error in a change of 0.70 eV, against a bar of 0.35 and 1.42 for predicting no change", "least_change_taken_as_resolved": "0.95 eV"}}}, "known_limit": "Our DFT code often warns that a k-mesh, which is shifted off Γ, lacks the crystal's symmetry. For 107 bulk crystals with that warning, the HSE06 gaps were within 0.1 eV of VASP's. Its effect on the slabs is untested.", "warnings": ["Nothing tests how far the two crystals would react in time, or whether this interface could be grown. Other faces, endings or oxygen contents can give very different values."], "caution": "Some of these results are doubtful; see the notes after them.", "substrate": {"formula": "Ag5SbS4", "space_group": "Cmc2_1", "lattice_lengths_A": [7.787, 12.319, 8.581], "face": "(110)", "cells_in_the_ending": 1, "outer_planes_before_relaxing": "Ag, S at 0.6 Å, S at 1.1 Å, Ag at 1.8 Å (the cut goes through a plane of Ag₂, and leaves it partly filled, with Ag)", "on_the_relaxed_bare_face": "each element's outermost atom lies at a depth of 0.0 Å for S, 0.2 Å for Ag and 2.4 Å for Sb", "hse06_gap_eV": 1.48, "r2scan_rvv10_gap_without_spin_orbit_coupling_eV": 1.01, "spin_orbit_coupling_included": true, "bare_ionisation_energy_eV": 6.17, "bare_electron_affinity_eV": 4.69}, "film": {"formula": "Bi2Te2Se", "space_group": "R-3m", "lattice_lengths_A": [4.306, 4.306, 30.945], "face": "(0001)", "cells_in_the_ending": 1, "outer_planes_before_relaxing": "Te, Bi at 1.8 Å", "on_the_relaxed_bare_face": "each element's outermost atom lies at a depth of 0.0 Å for Te, 1.8 Å for Bi and 3.7 Å for Se", "note": "The lattice lengths are the unstrained crystal's, and the bare levels the strained film's.", "hse06_gap_eV": 0.24, "r2scan_rvv10_gap_without_spin_orbit_coupling_eV": 0.54, "spin_orbit_coupling_included": true, "bare_ionisation_energy_eV": 5.37, "bare_electron_affinity_eV": 5.13}, "fit": "4 cells of Bi₂Te₂Se(0001) on 1 of Ag₅SbS₄(110), with [10-10] along [1-10], in 62.5 Å² and 140 atoms; the film is strained by −0.4% and −2.3% in the plane and +2.5% along its normal", "values": {"valence_offset_eV": 0.58, "conduction_offset_eV": -0.66, "work_of_separation_J_per_m2": 0.26, "shortest_distance_across_A": 2.96, "interface_dipole_eV": -0.21, "alignment": "straddling (type I), with the lower conduction edge in Bi₂Te₂Se and the higher valence edge in Bi₂Te₂Se"}, "standard_errors": {}, "definitions": {"valence_offset_eV": "The film's valence edge less the substrate's.", "conduction_offset_eV": "The film's conduction edge less the substrate's.", "work_of_separation_J_per_m2": "The energy to part the interface into two relaxed slabs, with the film still strained.", "shortest_distance_across_A": "The shortest distance between an atom of the substrate and one of the film.", "interface_dipole_eV": "How far joining raises the film's levels against the substrate's, from where a common vacuum level puts them."}, "search": ["the learned potential PET-MAD, with D3's dispersion, relaxed 32 placings, and has a work of separation of 0.28 J/m² for this one", "Ag₅SbS₄ ends, before relaxing and in one cell of its face, in Ag, S at 0.6 Å, S at 1.1 Å, Ag at 1.8 Å (the cut goes through a plane of Ag₂, and leaves it partly filled, with Ag)", "Bi₂Te₂Se ends, before relaxing and in one cell of its face, in Te, Bi at 1.8 Å"], "other_endings": [], "bonding": "shortest distance across 2.96 Å (Te–Ag, the film's atom first); contacts within 1.17 times their covalent radii and 0.7 Å of both atoms' shortest: Te–Ag 1.6 per nm² at 2.96 Å", "structure": {"cell_A": [[7.287, 0.0, 0.0], [0.0, 8.581, 0.0], [0.0, 0.0, 71.68]], "symbols": "Ag S S Ag Ag Ag Sb Ag S S S S Ag Sb Ag Ag Ag Ag S S S S Ag Ag Ag Ag Sb Ag S S S S Ag Sb Ag Ag Ag Ag S S S S Ag Ag Ag Ag Sb Ag S S S S Ag Sb Ag Ag Ag Ag S S S S Ag Ag Ag Ag Sb Ag S S S S Ag Sb Ag Ag Ag S S Ag Te Bi Se Bi Te Te Bi Se Bi Te Te Bi Se Bi Te Te Bi Se Bi Te Te Bi Se Bi Te Te Bi Se Bi Te Te Bi Se Bi Te Te Bi Se Bi Te Te Bi Se Bi Te Te Bi Se Bi Te Te Bi Se Bi Te Te Bi Se Bi Te", "substrate_atoms": 80, "positions_from_the_learned_potential_A": [[4.09, 6.18, 7.06], [1.92, 7.11, 6.82], [6.18, 5.13, 7.36], [2.86, 8.45, 8.51], [6.97, 7.24, 8.49], [1.98, 5.63, 8.89], [5.66, 3.69, 9.23], [2.18, 3.04, 10.43], [7.09, 0.34, 10.34], [4.01, 5.09, 10.45], [3.41, 0.97, 10.55], [0.25, 4.56, 10.59], [5.3, 7.21, 10.87], [1.73, 8.02, 11.59], [5.45, 1.29, 12.19], [0.45, 2.98, 12.63], [3.69, 4.24, 12.84], [6.63, 5.69, 12.95], [1.46, 0.87, 13.57], [4.86, 7.35, 13.59], [5.53, 3.06, 14.01], [1.64, 5.16, 14.02], [3.76, 1.4, 14.64], [6.7, 8.53, 14.75], [2.59, 7.24, 15.07], [5.05, 5.69, 15.46], [1.33, 3.68, 15.96], [5.16, 2.94, 16.7], [2.95, 0.31, 16.99], [7.0, 5.16, 17.07], [6.52, 0.87, 17.1], [3.27, 4.6, 17.19], [1.07, 7.24, 17.48], [4.9, 7.97, 18.22], [1.18, 1.4, 18.72], [3.64, 2.94, 19.1], [6.81, 4.24, 19.43], [2.47, 5.69, 19.53], [4.59, 0.87, 20.15], [0.7, 7.35, 20.17], [1.37, 3.06, 20.59], [4.77, 5.16, 20.6], [6.88, 1.4, 21.23], [2.54, 8.53, 21.33], [5.71, 7.24, 21.66], [0.89, 5.69, 22.04], [4.46, 3.68, 22.54], [1.0, 2.94, 23.28], [6.08, 0.31, 23.57], [2.84, 5.16, 23.66], [2.35, 0.87, 23.68], [6.4, 4.6, 23.77], [4.2, 7.24, 24.06], [0.74, 7.97, 24.8], [4.31, 1.4, 25.3], [6.77, 2.94, 25.68], [2.65, 4.24, 26.01], [5.6, 5.69, 26.12], [0.43, 0.87, 26.74], [3.83, 7.35, 26.75], [4.49, 3.06, 27.17], [0.61, 5.16, 27.19], [2.72, 1.4, 27.81], [5.63, 0.03, 27.87], [1.62, 7.27, 28.14], [3.86, 5.54, 28.53], [0.31, 3.73, 29.16], [4.01, 2.92, 29.92], [1.79, 0.27, 30.17], [5.9, 5.27, 30.18], [5.3, 0.81, 30.3], [2.22, 4.63, 30.45], [7.15, 7.33, 30.32], [3.68, 7.95, 31.5], [0.01, 1.35, 31.83], [2.38, 2.92, 32.29], [6.38, 4.2, 32.23], [3.19, 0.79, 33.38], [0.18, 2.87, 33.83], [5.28, 1.87, 33.83], [6.84, 2.95, 64.86], [5.65, 5.1, 63.07], [4.45, 2.95, 61.19], [6.91, 7.24, 59.33], [5.71, 5.09, 57.54], [4.45, 2.95, 54.3], [6.89, 7.24, 52.51], [5.69, 5.09, 50.64], [4.48, 2.95, 48.76], [3.28, 5.09, 46.97], [5.67, 5.09, 43.73], [4.47, 2.95, 41.94], [6.91, 2.95, 40.09], [5.74, 5.15, 38.2], [4.5, 2.99, 36.46], [6.84, 7.24, 64.86], [5.65, 0.81, 63.07], [4.45, 7.24, 61.19], [6.91, 2.95, 59.33], [5.71, 0.8, 57.54], [4.45, 7.24, 54.3], [6.89, 2.95, 52.51], [5.69, 0.8, 50.64], [4.48, 7.24, 48.76], [3.28, 0.8, 46.97], [5.67, 0.8, 43.73], [4.47, 7.24, 41.94], [6.92, 7.25, 40.08], [5.73, 0.81, 38.2], [4.53, 7.25, 36.4], [3.2, 5.1, 64.86], [2.0, 7.24, 63.07], [0.81, 5.1, 61.19], [3.27, 0.8, 59.33], [2.07, 7.24, 57.54], [0.81, 5.09, 54.3], [3.25, 0.8, 52.51], [2.05, 7.24, 50.64], [0.84, 5.09, 48.76], [6.92, 7.24, 46.97], [2.02, 7.24, 43.73], [0.82, 5.1, 41.94], [3.29, 5.07, 40.1], [2.08, 7.24, 38.2], [0.89, 5.13, 36.42], [3.2, 0.81, 64.86], [2.0, 2.95, 63.07], [0.81, 0.81, 61.19], [3.27, 5.09, 59.33], [2.07, 2.95, 57.54], [0.81, 0.8, 54.3], [3.25, 5.1, 52.51], [2.05, 2.95, 50.64], [0.84, 0.8, 48.76], [6.92, 2.95, 46.97], [2.02, 2.95, 43.73], [0.82, 0.8, 41.94], [3.28, 0.83, 40.1], [2.04, 2.96, 38.23], [0.89, 0.77, 36.44]], "relaxed_positions_A": [[4.09, 6.18, 7.06], [1.92, 7.11, 6.82], [6.18, 5.13, 7.36], [2.86, 8.45, 8.51], [6.97, 7.24, 8.49], [1.98, 5.63, 8.89], [5.66, 3.69, 9.23], [2.18, 3.04, 10.43], [7.09, 0.34, 10.34], [4.01, 5.09, 10.45], [3.41, 0.97, 10.55], [0.25, 4.56, 10.59], [5.3, 7.21, 10.87], [1.73, 8.02, 11.59], [5.45, 1.29, 12.19], [0.45, 2.98, 12.63], [3.69, 4.24, 12.84], [6.63, 5.69, 12.95], [1.46, 0.87, 13.57], [4.86, 7.35, 13.59], [5.53, 3.06, 14.01], [1.64, 5.16, 14.02], [3.76, 1.4, 14.64], [6.7, 8.53, 14.75], [2.59, 7.24, 15.07], [5.05, 5.69, 15.46], [1.33, 3.68, 15.96], [5.16, 2.94, 16.7], [2.95, 0.31, 16.99], [7.0, 5.16, 17.07], [6.52, 0.87, 17.1], [3.27, 4.6, 17.19], [1.07, 7.24, 17.48], [4.9, 7.97, 18.22], [1.18, 1.4, 18.72], [3.64, 2.94, 19.1], [6.81, 4.24, 19.43], [2.47, 5.69, 19.53], [4.59, 0.87, 20.15], [0.7, 7.35, 20.17], [1.37, 3.06, 20.59], [4.77, 5.16, 20.6], [6.88, 1.4, 21.23], [2.54, 8.53, 21.33], [5.71, 7.24, 21.66], [0.89, 5.69, 22.04], [4.46, 3.68, 22.54], [1.0, 2.94, 23.28], [6.08, 0.31, 23.57], [2.84, 5.16, 23.66], [2.35, 0.87, 23.68], [6.4, 4.6, 23.77], [4.2, 7.24, 24.06], [0.74, 7.97, 24.8], [4.31, 1.4, 25.3], [6.77, 2.94, 25.68], [2.65, 4.24, 26.01], [5.6, 5.69, 26.12], [0.43, 0.87, 26.74], [3.83, 7.35, 26.75], [4.49, 3.06, 27.17], [0.61, 5.16, 27.19], [2.72, 1.4, 27.81], [5.62, 0.05, 27.88], [1.62, 7.26, 28.15], [3.87, 5.53, 28.53], [0.3, 3.74, 29.17], [4.02, 2.92, 29.97], [1.8, 0.28, 30.16], [5.91, 5.3, 30.16], [5.3, 0.8, 30.29], [2.23, 4.64, 30.42], [7.15, 7.37, 30.32], [3.68, 7.96, 31.51], [0.01, 1.35, 31.83], [2.37, 2.9, 32.29], [6.32, 4.2, 32.22], [3.19, 0.79, 33.38], [0.17, 2.89, 33.79], [5.26, 1.89, 33.83], [6.84, 2.96, 64.89], [5.64, 5.11, 63.1], [4.45, 2.96, 61.23], [6.9, 7.25, 59.36], [5.7, 5.1, 57.57], [4.45, 2.96, 54.34], [6.89, 7.25, 52.55], [5.68, 5.11, 50.67], [4.48, 2.96, 48.79], [3.28, 5.1, 47.0], [5.66, 5.11, 43.77], [4.46, 2.96, 41.98], [6.91, 2.95, 40.09], [5.73, 5.15, 38.22], [4.5, 2.99, 36.46], [6.84, 7.25, 64.89], [5.64, 0.82, 63.1], [4.45, 7.25, 61.23], [6.9, 2.96, 59.36], [5.7, 0.81, 57.57], [4.45, 7.25, 54.34], [6.89, 2.96, 52.55], [5.68, 0.81, 50.67], [4.48, 7.25, 48.79], [3.28, 0.81, 47.0], [5.66, 0.82, 43.77], [4.46, 7.25, 41.98], [6.91, 7.26, 40.08], [5.73, 0.81, 38.21], [4.53, 7.25, 36.41], [3.19, 5.11, 64.89], [2.0, 7.25, 63.1], [0.81, 5.11, 61.23], [3.26, 0.81, 59.36], [2.06, 7.25, 57.57], [0.8, 5.11, 54.34], [3.25, 0.82, 52.55], [2.04, 7.25, 50.67], [0.83, 5.1, 48.79], [6.92, 7.25, 47.0], [2.02, 7.25, 43.77], [0.82, 5.11, 41.98], [3.28, 5.09, 40.11], [2.09, 7.25, 38.22], [0.9, 5.13, 36.44], [3.19, 0.82, 64.89], [2.0, 2.96, 63.1], [0.81, 0.82, 61.23], [3.26, 5.1, 59.36], [2.06, 2.96, 57.57], [0.8, 0.82, 54.34], [3.25, 5.11, 52.55], [2.04, 2.96, 50.67], [0.83, 0.81, 48.79], [6.92, 2.96, 47.0], [2.02, 2.96, 43.77], [0.82, 0.82, 41.98], [3.28, 0.83, 40.11], [2.05, 2.96, 38.25], [0.9, 0.78, 36.46]], "largest_force_eV_per_A": 0.035}, "notes_on_the_results": {"warnings": ["Ag₅SbS₄'s bare levels, and so the dipole, are those of its partly filled plane, and may be far from a real surface's. So may the line-up, where the crystals hardly bond.", "Spin–orbit coupling may close or invert Bi₂Te₂Se's gap, so its edges may be out by a few tenths of an eV.", "The comparison with measurements had no search of the whole zone, and took every spin–orbit shift from r²SCAN, so it doesn't test how the edges of Bi₂Te₂Se are found here."]}, "run_times": ["structure search with the learned potential PET-MAD and D3 (140 atoms): 207 s on 16 vCPUs (AMD EPYC).", "r²SCAN+rVV10 potentials and edges of a bulk crystal in our DFT code, 2 runs (5 to 20 atoms): 8 to 12 s each on 16 vCPUs (AMD EPYC).", "HSE06 band edges of a bulk crystal in our DFT code (20 atoms): 11 s on 60 vCPUs (AMD EPYC).", "HSE06 band edges of a bulk crystal in our DFT code (5 atoms): 10 s on 16 vCPUs (AMD EPYC).", "r²SCAN+rVV10 relaxation of a slab in our DFT code, 3 runs (60 to 140 atoms): 29 to 217 s each on 16 vCPUs (AMD EPYC).", "r²SCAN+rVV10 single point of a slab in our DFT code (140 atoms): 216 s on 60 vCPUs (AMD EPYC).", "r²SCAN+rVV10 single point of a slab in our DFT code, 2 runs (60 to 80 atoms): 66 to 93 s each on 16 vCPUs (AMD EPYC).", "HSE06 band edges of Ag₅SbS₄, at listed points and over the zone, in our DFT code (20 atoms): 28 s on 16 vCPUs (AMD EPYC).", "HSE06 band edges of Bi₂Te₂Se, at listed points and over the zone, in our DFT code (5 atoms): 17 s on 16 vCPUs (Intel Xeon).", "HSE06 band edges of Bi₂Te₂Se over the zone, without and with spin–orbit coupling, each started from r²SCAN, in our DFT code (5 atoms): 172 s on 16 vCPUs (Intel Xeon)."]}